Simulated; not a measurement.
{"title": "Ordered monolayers of R–NH₂ (R = dodecyl) on bare anatase TiO₂(101)", "method": "Plane-wave PAW DFT in VASP 6.6.1, at 0 K with no vibrations. rev-vdW-DF2 relaxed the structures, and r²SCAN+rVV10, optB88-vdW and BEEF-vdW are single points on those. The three vdW-DFs use VASP's recommended PAW datasets at 500 eV, and r²SCAN+rVV10 harder ones at 600 eV. The single points have real-space projectors, a dipole correction and on a metal a finer mesh of k-points than the relaxations. Smearing is Gaussian, of 0.15 eV on a metal and otherwise 0.03, and energies are extrapolated to none. At each density, rigid molecules with extended chains were packed from random starts, the learned potential PET-MAD-S with D3 relaxed and varied the best of those, and DFT relaxed the lowest few. The free molecule is the lowest of up to four conformers, with its chain extended. A second search on the potential began from the lowest arrangements of the heads and their protons that it had found with ethyl tails.", "known_errors": "This kind of calculation missed our marks against measured monolayers, each of which was compared at its measured density, or else at the one with the lowest energy per molecule. For 33 layers the change of work function was off by 0.5 to 0.6 eV (69 to 87%, by the functional), mostly too negative, which is about as poor as guessing one value. Only 8 of those were measured from a clean face, and there rev-vdW-DF2 was off by 0.4 eV (56%). The tilts of 22 were off by 23° (109%), mostly too large. The thicknesses of 13 were off by 18%, and the densities of 18 by 19%, both mostly too small. The energies are unchecked. A second, harder search of 55 random layers found a packing over 0.1 eV lower for 3 of them, by up to 0.3 eV (16%). It moved their changes of work function, which depend strongly on the packing, by about 0.14 eV (12%) on average, and by up to 1.6 eV. Finer k-points moved 16 layers' energies by at most 0.02 eV (0.3% on average). The layer is a perfect crystal with at most three molecules in its cell, on a flat face. So small a cell can space the heads unevenly, which overstates a layer's crowding. A real layer has disordered chains, domains and pinholes, and may rebuild the face, as thiolates do on Cu, Ag and Au by binding adatoms. The search started from the stated form of the head, with acidic protons free to move, so another form may be lower. No barrier to forming the layer, or to its falling apart, was calculated. The energies leave out the entropy that a gas loses on binding, and any solvent, so they don't by themselves say which density forms. ", "face": {"name": "bare anatase TiO₂(101)", "made": "The slab was cut from the bulk crystal, with 4 corrugated layers, of which the lowest is held. Its back is bare and relaxed. It keeps the lattice constants of r²SCAN+rVV10, and was relaxed again in each layer's own cell."}, "molecule": {"formula": "C₁₂H₂₇N", "smiles": "NCCCCCCCCCCCC", "R": "dodecyl"}, "equation": "R–NH₂ → RNH₂*", "notation": "* marks what is on the face, and a negative energy is downhill from the clean face and the gas. A tilt is from the face's normal, and the thickness runs from the clean face's highest atom to each molecule's highest, both other than H, and is averaged over the cell's molecules. The change of work function is that of the vacuum level over the face, against that under the slab. It leaves out band bending.", "layers": [{"molecules_per_nm²": 5.17, "area_per_molecule_Å²": 19.3, "molecules_in_the_cell": 2, "k_points": "3×3", "energy_of_the_equation_per_molecule_eV": {"rev-vdW-DF2": -2.01, "r²SCAN+rVV10": -2.12, "optB88-vdW": -2.51, "BEEF-vdW": -1.51}, "energy_per_area_in_rev-vdW-DF2_eV_per_nm²": -10.4, "change_of_work_function_eV": {"rev-vdW-DF2": -2.89, "r²SCAN+rVV10": -2.92, "optB88-vdW": -2.9, "BEEF-vdW": -2.87}, "tilt_of_each_tail_degrees": [25, 27], "thickness_Å": 15.0, "gauche_bonds_within_the_cell's_tails": 0, "each_molecule's_bonds_to_the_face_Å": ["N–Ti 2.32", "N–Ti 2.34"], "packings_relaxed_with_the_potential": 236, "DFT's_other_packings_above_it_eV_per_molecule": [0.08, 0.23]}, {"molecules_per_nm²": 3.45, "area_per_molecule_Å²": 29.0, "molecules_in_the_cell": 2, "k_points": "2×2", "energy_of_the_equation_per_molecule_eV": {"rev-vdW-DF2": -2.09, "r²SCAN+rVV10": -2.18, "optB88-vdW": -2.57, "BEEF-vdW": -1.73}, "energy_per_area_in_rev-vdW-DF2_eV_per_nm²": -7.2, "change_of_work_function_eV": {"rev-vdW-DF2": -2.26, "r²SCAN+rVV10": -2.29, "optB88-vdW": -2.27, "BEEF-vdW": -2.25}, "tilt_of_each_tail_degrees": [52, 50], "thickness_Å": 10.9, "gauche_bonds_within_the_cell's_tails": 0, "each_molecule's_bonds_to_the_face_Å": ["N–Ti 2.28", "N–Ti 2.32"], "packings_relaxed_with_the_potential": 240, "DFT's_other_packings_above_it_eV_per_molecule": [0.02, 0.03]}, {"molecules_per_nm²": 2.58, "area_per_molecule_Å²": 38.7, "molecules_in_the_cell": 1, "k_points": "3×3", "energy_of_the_equation_per_molecule_eV": {"rev-vdW-DF2": -2.14, "r²SCAN+rVV10": -2.29, "optB88-vdW": -2.63, "BEEF-vdW": -1.74}, "energy_per_area_in_rev-vdW-DF2_eV_per_nm²": -5.5, "change_of_work_function_eV": {"rev-vdW-DF2": -1.83, "r²SCAN+rVV10": -1.86, "optB88-vdW": -1.84, "BEEF-vdW": -1.83}, "tilt_of_each_tail_degrees": [63], "thickness_Å": 8.2, "gauche_bonds_within_the_cell's_tails": 0, "each_molecule's_bonds_to_the_face_Å": ["N–Ti 2.29"], "packings_relaxed_with_the_potential": 239, "DFT's_other_packings_above_it_eV_per_molecule": [0.03, 0.05]}], "between_the_densities": {"molecules_per_nm²_with_the_lowest_energy_per_molecule": {"rev-vdW-DF2": 2.58, "r²SCAN+rVV10": 2.58, "optB88-vdW": 2.58, "BEEF-vdW": 2.58}, "one_density_is_within_0.05_eV_of_the_lowest_in_every_method": true, "energy_of_each_added_molecule_eV": {"from 2.58 to 3.45 per nm²": {"rev-vdW-DF2": -1.9, "r²SCAN+rVV10": -1.9, "optB88-vdW": -2.4, "BEEF-vdW": -1.7}, "from 3.45 to 5.17 per nm²": {"rev-vdW-DF2": -1.9, "r²SCAN+rVV10": -2.0, "optB88-vdW": -2.4, "BEEF-vdW": -1.1}}, "note": "An added molecule's energy is a small difference between two layers, which magnifies their errors several times."}, "structure_of_one_layer": {"molecules_per_nm²": 5.17, "cell_Å": [[1.888, 5.124, 0.0], [-7.55, 0.0, 0.0], [0.0, 0.0, 48.0]], "atoms_Å": ["O -3.78 1.53 1.00 held", "Ti -3.78 3.12 1.88 held", "O -5.66 3.63 1.66 held", "O -3.78 5.08 2.40 held", "Ti -3.78 0.34 2.41 held", "O -3.78 2.17 3.38 held", "O -5.67 5.03 4.48", "Ti -0.00 1.65 5.33", "O -5.67 2.07 5.39", "O -0.00 3.57 5.98", "Ti -5.67 3.94 6.06", "O 0.00 0.62 6.89", "O -5.66 3.54 8.03", "Ti -0.01 0.21 8.84", "O -5.67 0.60 8.94", "O -0.00 2.09 9.52", "Ti -5.67 2.48 9.63", "O -5.69 4.28 10.43", "O -5.69 2.07 11.58", "Ti -5.66 3.90 12.41", "O 0.01 4.31 12.49", "O -0.01 0.63 13.26", "Ti -5.67 1.12 13.20", "O -5.62 2.79 13.98", "O -0.00 1.53 1.00 held", "Ti -0.00 3.12 1.88 held", "O -1.89 3.63 1.66 held", "O -0.00 5.08 2.40 held", "Ti -0.00 0.34 2.41 held", "O -0.00 2.17 3.38 held", "O -1.89 5.03 4.47", "Ti -3.78 1.65 5.33", "O -1.89 2.07 5.40", "O -3.78 3.57 5.98", "Ti -1.89 3.94 6.05", "O -3.78 0.63 6.89", "O -1.90 3.54 8.02", "Ti -3.78 0.22 8.84", "O -1.89 0.61 8.91", "O -3.78 2.09 9.54", "Ti -1.89 2.49 9.60", "O -1.87 4.28 10.41", "O -1.87 2.07 11.55", "Ti -1.89 3.92 12.39", "O -3.79 4.32 12.42", "O -3.77 0.64 13.22", "Ti -1.89 1.12 13.14", "O -1.93 2.84 13.92", "N -0.02 5.81 15.43", "C 0.00 4.52 16.14", "C -0.04 4.69 17.66", "C 0.00 3.38 18.44", "C -0.08 3.58 19.96", "C -0.01 2.27 20.76", "C -0.11 2.48 22.27", "C -0.04 1.17 23.06", "C -0.13 1.35 24.57", "C -0.07 0.03 25.34", "C -0.15 0.21 26.86", "C -0.10 -1.12 27.62", "C -0.16 -0.94 29.14", "H 0.78 6.39 15.69", "H -0.86 6.35 15.67", "H -0.85 3.92 15.78", "H 0.91 3.97 15.82", "H 0.81 5.33 17.98", "H -0.96 5.25 17.94", "H -0.83 2.72 18.12", "H 0.94 2.83 18.19", "H 0.75 4.24 20.28", "H -1.01 4.12 20.21", "H 0.93 1.74 20.52", "H -0.83 1.60 20.42", "H -1.05 3.00 22.51", "H 0.71 3.15 22.60", "H -0.86 0.50 22.72", "H 0.90 0.64 22.81", "H -1.07 1.88 24.82", "H 0.69 2.02 24.91", "H -0.89 -0.63 25.01", "H 0.87 -0.50 25.09", "H -1.09 0.74 27.12", "H 0.67 0.86 27.20", "H -0.94 -1.76 27.29", "H 0.82 -1.66 27.35", "H -1.09 -0.42 29.45", "H -0.13 -1.91 29.66", "H 0.69 -0.34 29.51", "N -3.76 4.92 15.13", "C -3.80 5.28 16.55", "C -3.77 4.03 17.43", "C -3.84 4.26 18.94", "C -3.78 2.95 19.72", "C -3.87 3.11 21.23", "C -3.80 1.78 21.98", "C -3.89 1.94 23.50", "C -3.83 0.61 24.25", "C -3.92 0.77 25.77", "C -3.87 -0.56 26.53", "C -3.95 -0.38 28.05", "C -3.93 -1.71 28.81", "H -4.54 4.28 14.92", "H -2.93 4.33 14.95", "H -2.96 5.95 16.79", "H -4.72 5.86 16.75", "H -4.60 3.37 17.12", "H -2.84 3.47 17.20", "H -3.01 4.93 19.26", "H -4.77 4.80 19.19", "H -4.61 2.29 19.38", "H -2.85 2.42 19.46", "H -4.81 3.64 21.50", "H -3.05 3.77 21.58", "H -2.86 1.26 21.72", "H -4.62 1.13 21.63", "H -3.07 2.59 23.85", "H -4.83 2.46 23.76", "H -2.89 0.08 23.99", "H -4.65 -0.05 23.90", "H -3.09 1.42 26.11", "H -4.85 1.30 26.02", "H -2.94 -1.10 26.27", "H -4.70 -1.21 26.19", "H -3.10 0.25 28.38", "H -4.86 0.18 28.30", "H -3.01 -2.28 28.60", "H -3.98 -1.55 29.90", "H -4.78 -2.34 28.52"]}, "run_times": ["rev-vdW-DF2 relaxation of a molecule in VASP, with the learned potential PET-MAD-S choosing the steps, 2 runs (40 atoms): 335 to 375 s each on 32 vCPUs (AMD EPYC).", "single points of a molecule in VASP, in rev-vdW-DF2, optB88-vdW, BEEF-vdW (40 atoms): 439 s on 32 vCPUs (AMD EPYC).", "single points of a molecule in VASP, in r²SCAN+rVV10 (40 atoms): 391 s on 32 vCPUs (AMD EPYC).", "search over packings with the learned potential PET-MAD-S and D3, 12 runs (68 to 152 atoms): 264 to 1,098 s each on 32 vCPUs (AMD EPYC, Intel Xeon).", "rev-vdW-DF2 relaxation in VASP, with the learned potential PET-MAD-S choosing the steps, 12 runs (72 to 152 atoms): 538 to 1,652 s each on 32 vCPUs (AMD EPYC, Intel Xeon).", "rev-vdW-DF2 relaxation in VASP, with the learned potential PET-MAD-S choosing the steps, 3 runs (48 atoms): 981 to 5,595 s each on 16 vCPUs (AMD EPYC).", "single points in VASP, in rev-vdW-DF2, optB88-vdW, BEEF-vdW, 4 runs (72 to 152 atoms): 507 to 1,328 s each on 32 vCPUs (AMD EPYC, Intel Xeon).", "single points in VASP, in r²SCAN+rVV10, 5 runs (48 to 152 atoms): 847 to 3,040 s each on 32 vCPUs (AMD EPYC).", "single points in VASP, in rev-vdW-DF2, with spin, 3 runs (88 to 152 atoms): 416 to 1,058 s each on 32 vCPUs (AMD EPYC, Intel Xeon).", "single points in VASP, in rev-vdW-DF2, optB88-vdW, BEEF-vdW (48 atoms): 981 s on 16 vCPUs (AMD EPYC).", "search over packings with the learned potential PET-MAD-S and D3, 6 runs (58 to 88 atoms): 244 to 875 s each on 16 vCPUs (AMD EPYC)."]}